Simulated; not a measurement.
{"title": "Ordered monolayers of R–SO₃H (R = dodecyl) on bare Cu(100)", "method": "Plane-wave PAW DFT in VASP 6.6.1, at 0 K with no vibrations. rev-vdW-DF2 relaxed the structures, and r²SCAN+rVV10, optB88-vdW and BEEF-vdW are single points on those. The three vdW-DFs use VASP's recommended PAW datasets at 500 eV, and r²SCAN+rVV10 harder ones at 600 eV. The single points have real-space projectors, a dipole correction and on a metal a finer mesh of k-points than the relaxations. Smearing is Gaussian, of 0.15 eV on a metal and otherwise 0.03, and energies are extrapolated to none. At each density, rigid molecules with extended chains were packed from random starts, the learned potential PET-MAD-S with D3 relaxed and varied the best of those, and DFT relaxed the lowest few. The free molecule is the lowest of up to four conformers, with its chain extended. Where a layer seemed to lie too high it had a further start, which was built from a like layer with another tail or on a like face, or came from a longer search on the potential.", "known_errors": "This kind of calculation missed our marks against measured monolayers, each of which was compared at its measured density, or else at the one with the lowest energy per molecule. For 33 layers the change of work function was off by 0.5 to 0.6 eV (69 to 87%, by the functional), mostly too negative, which is about as poor as guessing one value. Only 8 of those were measured from a clean face, and there rev-vdW-DF2 was off by 0.4 eV (56%). The tilts of 22 were off by 23° (109%), mostly too large. The thicknesses of 13 were off by 18%, and the densities of 18 by 19%, both mostly too small. The energies are unchecked. A second, harder search of 55 random layers found a packing over 0.1 eV lower for 3 of them, by up to 0.3 eV (16%). It moved their changes of work function, which depend strongly on the packing, by about 0.14 eV (12%) on average, and by up to 1.6 eV. Finer k-points moved 16 layers' energies by at most 0.02 eV (0.3% on average). The layer is a perfect crystal with at most three molecules in its cell, on a flat face. So small a cell can space the heads unevenly, which overstates a layer's crowding. A real layer has disordered chains, domains and pinholes, and may rebuild the face, as thiolates do on Cu, Ag and Au by binding adatoms. The search started from the stated form of the head, with acidic protons free to move, so another form may be lower. No barrier to forming the layer, or to its falling apart, was calculated. The energies leave out the entropy that a gas loses on binding, and any solvent, so they don't by themselves say which density forms. ", "face": {"name": "bare Cu(100)", "made": "The slab was cut from the bulk crystal, with 4 atomic layers. The lowest 2 are held at the bulk's places. It keeps the lattice constants of r²SCAN+rVV10, and was relaxed again in each layer's own cell."}, "molecule": {"formula": "C₁₂H₂₆O₃S", "smiles": "OS(=O)(=O)CCCCCCCCCCCC", "R": "dodecyl"}, "equation": "R–SO₃H → RSO₃* + ½ H₂", "notation": "* marks what is on the face, and a negative energy is downhill from the clean face and the gas. A tilt is from the face's normal, and the thickness runs from the clean face's highest atom to each molecule's highest, both other than H, and is averaged over the cell's molecules. The change of work function is that of the vacuum level over the face, against that under the slab.", "layers": [{"molecules_per_nm²": 5.26, "area_per_molecule_Å²": 19.0, "molecules_in_the_cell": 2, "k_points": "8×6", "energy_of_the_equation_per_molecule_eV": {"rev-vdW-DF2": -2.19, "r²SCAN+rVV10": -2.58, "optB88-vdW": -2.77, "BEEF-vdW": -1.47}, "energy_per_area_in_rev-vdW-DF2_eV_per_nm²": -11.5, "change_of_work_function_eV": {"rev-vdW-DF2": -0.59, "r²SCAN+rVV10": -0.59, "optB88-vdW": -0.55, "BEEF-vdW": -0.39}, "work_function_of_the_clean_slab_eV": {"rev-vdW-DF2": 4.81, "r²SCAN+rVV10": 4.66, "optB88-vdW": 4.83, "BEEF-vdW": 4.73}, "tilt_of_each_tail_degrees": [26, 29], "thickness_Å": 16.5, "gauche_bonds_within_the_cell's_tails": 0, "each_molecule's_bonds_to_the_face_Å": ["O–Cu 1.98, O–Cu 2.14", "O–Cu 2.03, O–Cu 2.03, O–Cu 2.19, O–Cu 2.19"], "packings_relaxed_with_the_potential": 78, "DFT's_other_packings_above_it_eV_per_molecule": [0.15, 0.15, 0.16]}, {"molecules_per_nm²": 4.51, "area_per_molecule_Å²": 22.2, "molecules_in_the_cell": 2, "k_points": "5×7", "energy_of_the_equation_per_molecule_eV": {"rev-vdW-DF2": -2.31, "r²SCAN+rVV10": -2.67, "optB88-vdW": -2.85, "BEEF-vdW": -1.88}, "energy_per_area_in_rev-vdW-DF2_eV_per_nm²": -10.4, "change_of_work_function_eV": {"rev-vdW-DF2": -1.17, "r²SCAN+rVV10": -1.19, "optB88-vdW": -1.18, "BEEF-vdW": -0.97}, "work_function_of_the_clean_slab_eV": {"rev-vdW-DF2": 4.81, "r²SCAN+rVV10": 4.65, "optB88-vdW": 4.85, "BEEF-vdW": 4.73}, "tilt_of_each_tail_degrees": [34, 35], "thickness_Å": 15.4, "gauche_bonds_within_the_cell's_tails": 0, "each_molecule's_bonds_to_the_face_Å": ["O–Cu 2.06, O–Cu 2.07, O–Cu 2.27", "O–Cu 2.05, O–Cu 2.09, O–Cu 2.11"], "packings_relaxed_with_the_potential": 80, "DFT's_other_packings_above_it_eV_per_molecule": [0.0, 0.09]}, {"molecules_per_nm²": 3.94, "area_per_molecule_Å²": 25.4, "molecules_in_the_cell": 1, "k_points": "8×9", "energy_of_the_equation_per_molecule_eV": {"rev-vdW-DF2": -2.25, "r²SCAN+rVV10": -2.61, "optB88-vdW": -2.77, "BEEF-vdW": -1.85}, "energy_per_area_in_rev-vdW-DF2_eV_per_nm²": -8.9, "change_of_work_function_eV": {"rev-vdW-DF2": -1.96, "r²SCAN+rVV10": -2.02, "optB88-vdW": -1.88, "BEEF-vdW": -1.77}, "work_function_of_the_clean_slab_eV": {"rev-vdW-DF2": 4.82, "r²SCAN+rVV10": 4.66, "optB88-vdW": 4.84, "BEEF-vdW": 4.73}, "tilt_of_each_tail_degrees": [43], "thickness_Å": 14.0, "gauche_bonds_within_the_cell's_tails": 0, "each_molecule's_bonds_to_the_face_Å": ["O–Cu 2.18, O–Cu 2.18, O–Cu 2.20, O–Cu 2.23"], "packings_relaxed_with_the_potential": 80, "DFT's_other_packings_above_it_eV_per_molecule": [0.02, 0.15]}], "between_the_densities": {"molecules_per_nm²_with_the_lowest_energy_per_molecule": {"rev-vdW-DF2": 4.51, "r²SCAN+rVV10": 4.51, "optB88-vdW": 4.51, "BEEF-vdW": 4.51}, "one_density_is_within_0.05_eV_of_the_lowest_in_every_method": true, "energy_of_each_added_molecule_eV": {"from 3.94 to 4.51 per nm²": {"rev-vdW-DF2": -2.7, "r²SCAN+rVV10": -3.1, "optB88-vdW": -3.4, "BEEF-vdW": -2.0}, "from 4.51 to 5.26 per nm²": {"rev-vdW-DF2": -1.5, "r²SCAN+rVV10": -2.1, "optB88-vdW": -2.2, "BEEF-vdW": 0.9}}, "note": "An added molecule's energy is a small difference between two layers, which magnifies their errors several times."}, "structure_of_one_layer": {"molecules_per_nm²": 4.51, "cell_Å": [[-7.552, 2.518, 0.0], [-2.518, -5.035, 0.0], [0.0, 0.0, 42.0]], "atoms_Å": ["Cu -6.29 -1.26 1.00 held", "Cu -5.04 0.00 2.78 held", "Cu -3.76 1.26 4.66", "Cu -5.02 -2.48 6.50", "Cu -6.29 1.26 1.00 held", "Cu -7.55 -2.52 2.78 held", "Cu -6.27 -1.27 4.64", "Cu -5.08 0.05 6.46", "Cu -3.78 -1.26 1.00 held", "Cu -2.52 0.00 2.78 held", "Cu -3.79 -3.78 4.68", "Cu -2.44 -2.60 6.45", "Cu -3.78 1.26 1.00 held", "Cu -5.04 -2.52 2.78 held", "Cu -3.77 -1.26 4.67", "Cu -2.54 0.01 6.48", "Cu -1.26 -1.26 1.00 held", "Cu 0.00 0.00 2.78 held", "Cu -8.83 -1.28 4.62", "Cu -7.54 -0.01 6.34", "Cu -3.78 -3.78 1.00 held", "Cu -2.52 -2.52 2.78 held", "Cu -1.28 -1.24 4.63", "Cu -0.03 -0.05 6.48", "Cu -8.81 -1.26 1.00 held", "Cu -7.55 0.00 2.78 held", "Cu -6.29 1.27 4.61", "Cu -7.55 -2.45 6.44", "O -6.44 0.30 9.89", "S -6.29 1.55 9.17", "O -7.53 1.99 8.48", "O -5.13 1.51 8.20", "C -5.87 2.82 10.36", "C -4.79 2.38 11.34", "C -4.57 3.43 12.44", "C -3.59 2.99 13.52", "C -3.29 4.09 14.53", "C -2.34 3.68 15.65", "C -2.03 4.82 16.62", "C -1.09 4.42 17.76", "C -0.78 5.57 18.72", "C 0.14 5.18 19.87", "C 0.45 6.34 20.82", "C 1.37 5.94 21.98", "H -5.58 3.71 9.78", "H -6.83 3.04 10.87", "H -3.85 2.21 10.78", "H -5.09 1.42 11.80", "H -5.54 3.66 12.92", "H -4.22 4.37 11.97", "H -3.99 2.10 14.05", "H -2.64 2.65 13.05", "H -4.24 4.45 14.97", "H -2.86 4.96 13.99", "H -1.39 3.30 15.22", "H -2.78 2.83 16.21", "H -2.97 5.20 17.05", "H -1.58 5.66 16.06", "H -1.55 3.58 18.33", "H -0.14 4.02 17.34", "H -1.73 5.97 19.13", "H -0.32 6.40 18.15", "H -0.31 4.35 20.45", "H 1.09 4.78 19.47", "H 0.92 7.16 20.24", "H -0.50 6.74 21.22", "H 2.33 5.55 21.61", "H 1.59 6.80 22.64", "H 0.91 5.16 22.60", "O -3.00 -0.22 8.47", "S -3.40 -1.58 8.93", "O -2.41 -2.61 8.55", "O -4.78 -1.96 8.51", "C -3.44 -1.48 10.71", "C -2.13 -0.95 11.27", "C -2.16 -0.85 12.80", "C -0.87 -0.28 13.38", "C -0.88 -0.15 14.90", "C 0.40 0.44 15.48", "C 0.37 0.59 17.00", "C 1.66 1.18 17.58", "C 1.62 1.34 19.10", "C 2.90 1.93 19.68", "C 2.86 2.09 21.20", "C 4.16 2.67 21.77", "H -4.30 -0.82 10.93", "H -3.67 -2.50 11.06", "H -1.93 0.05 10.83", "H -1.29 -1.59 10.95", "H -2.34 -1.86 13.23", "H -3.01 -0.22 13.12", "H -0.01 -0.91 13.07", "H -0.69 0.72 12.94", "H -1.06 -1.15 15.35", "H -1.74 0.48 15.21", "H 0.59 1.43 15.02", "H 1.26 -0.20 15.19", "H 0.19 -0.40 17.46", "H -0.49 1.22 17.29", "H 2.52 0.54 17.30", "H 1.85 2.17 17.11", "H 1.43 0.35 19.56", "H 0.76 1.98 19.38", "H 3.76 1.28 19.40", "H 3.10 2.91 19.21", "H 2.01 2.74 21.47", "H 2.66 1.11 21.67", "H 4.37 3.66 21.33", "H 4.11 2.80 22.86", "H 5.02 2.02 21.54"]}, "run_times": ["rev-vdW-DF2 relaxation of a molecule in VASP, with the learned potential PET-MAD-S choosing the steps, 3 runs (42 atoms): 428 to 532 s each on 32 vCPUs (AMD EPYC, Intel Xeon).", "single points of a molecule in VASP, in rev-vdW-DF2, optB88-vdW, BEEF-vdW (42 atoms): 502 s on 32 vCPUs (AMD EPYC).", "single points of a molecule in VASP, in r²SCAN+rVV10 (42 atoms): 347 s on 32 vCPUs (AMD EPYC).", "rev-vdW-DF2 relaxation of a molecule in VASP, with the learned potential PET-MAD-S choosing the steps (2 atoms): 160 s on 8 vCPUs (AMD EPYC).", "single points of a molecule in VASP, in rev-vdW-DF2, optB88-vdW, BEEF-vdW (2 atoms): 206 s on 8 vCPUs (AMD EPYC).", "single points of a molecule in VASP, in r²SCAN+rVV10 (2 atoms): 183 s on 8 vCPUs (AMD EPYC).", "search over packings with the learned potential PET-MAD-S and D3, 2 runs (106 to 110 atoms): 541 to 843 s each on 32 vCPUs (AMD EPYC, Intel Xeon).", "rev-vdW-DF2 relaxation in VASP, with the learned potential PET-MAD-S choosing the steps, 10 runs (57 to 110 atoms): 1,499 to 4,551 s each on 32 vCPUs (AMD EPYC, Intel Xeon).", "rev-vdW-DF2 relaxation in VASP, with the learned potential PET-MAD-S choosing the steps, 7 runs (16 to 28 atoms): 561 to 1,261 s each on 16 vCPUs (AMD EPYC, Intel Xeon).", "single points in VASP, in rev-vdW-DF2, optB88-vdW, BEEF-vdW, 4 runs (57 to 110 atoms): 1,435 to 3,289 s each on 32 vCPUs (AMD EPYC, Intel Xeon).", "single points in VASP, in r²SCAN+rVV10, 6 runs (16 to 110 atoms): 1,083 to 3,710 s each on 32 vCPUs (AMD EPYC, Intel Xeon).", "single points in VASP, in rev-vdW-DF2, with spin, 3 runs (57 to 110 atoms): 857 to 997 s each on 32 vCPUs (AMD EPYC, Intel Xeon).", "single points in VASP, in rev-vdW-DF2, optB88-vdW, BEEF-vdW, 4 runs (16 to 28 atoms): 1,413 to 3,176 s each on 16 vCPUs (AMD EPYC, Intel Xeon).", "search over packings with the learned potential PET-MAD-S and D3 (57 atoms): 332 s on 16 vCPUs (AMD EPYC)."]}